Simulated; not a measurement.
{"material": "P6₃/m PrBr₃(10-10) on F-43m InSb(111)A", "family": "junctions of semiconductors and insulators", "design": {"substrate": "InSb", "film": "PrBr3", "fit": 1}, "method": "One abrupt interface between two stoichiometric slabs in vacuum, at 0 K, with the film strained to the substrate. Indices are on the axes of each space group's standard setting. Each crystal was relaxed beforehand in r²SCAN+rVV10 in VASP. The learned potential PET-MAD ranked its faces and endings, and with D3 chose the arrangement, and but for magnetic metals and some other magnets set the film's thinning and inner displacements and each slab's far face, which DFT holds as they are. r²SCAN+rVV10 in our DFT code (PAW, 480 eV, dipole correction) relaxed up to 6 Å on each side of the interface, and the same atoms of each slab alone, for up to three pairs of endings. The values are those of the pair whose joined cell has the lowest energy in that DFT, once their unlike far faces are allowed for. The joined cells have the same atoms, and what one far face costs more than another is taken from single points of the same method, on slabs as wide as one repeat of the ending, which have those far faces, as the potential relaxed them, under the same top. Band edges are those of the unstrained bulk crystals in HSE06, plus any spin–orbit shift, lined up by the atoms' potentials in each slab's middle, and followed to the interface along any field there. The spin–orbit shifts of InSb are HSE06's own, on that build. They're how far the whole zone's edges move, against the mean potential, when the coupling is turned on. The spin–orbit shifts of PrBr₃ are from r²SCAN in VASP. A bare slab's levels follow its field only until a band edge reaches the Fermi level, but the dipole follows it all the way, as the joined cell's levels do.", "check_against_measurements": {"summary": "The valence offsets were compared with published measurements on 103 pairs, whatever face was measured, and the conduction offsets on 40, many of them derived from measured gaps. They were 0.91 and 0.93 eV off (root mean square). Half of the valence offsets were within 0.38 eV, but 19 missed by over 1 eV, and the worst by 3.9 eV. Sorted afterwards, those with a face that is said to be made neutral by a partly filled plane, or with a warning of a field, did no better than predicting no change, and those with a gap of over 6 eV were about 1.2 eV off. The work and the dipole are unchecked. About a fifth of the library was added after this comparison: most of its magnets, ordered alloys and semimetals, every crystal of over 24 atoms, and those with Pr, Nd or a noble gas.", "properties": {"valence offset": {"bar": "missed, with a mean error in a change of 0.92 eV, against a bar of 0.35 and 1.76 for predicting no change", "least_change_taken_as_resolved": "0.95 eV"}, "conduction offset": {"bar": "missed, with a mean error in a change of 0.70 eV, against a bar of 0.35 and 1.42 for predicting no change", "least_change_taken_as_resolved": "0.95 eV"}}}, "known_limit": "Our DFT code often warns that a k-mesh, which is shifted off Γ, lacks the crystal's symmetry. For 107 bulk crystals with that warning, the HSE06 gaps were within 0.1 eV of VASP's. Its effect on the slabs is untested.", "warnings": ["The 4f electrons of Pr are held in the core, as for a trivalent atom, by pslibrary's PAW files with an added f projector that was set by agreement with VASP.", "In real PrBr₃, 4f levels can lie inside this gap, which may then be narrower by over 1 eV, with a higher valence edge, and neither code has them.", "Nothing tests how far the two crystals would react in time, or whether this interface could be grown. Other faces, endings or oxygen contents can give very different values."], "caution": "Some of these results are doubtful; see the notes after them.", "substrate": {"formula": "InSb", "space_group": "F-43m", "lattice_lengths_A": [6.528, 6.528, 6.528], "face": "(111)A", "cells_in_the_ending": 4, "outer_planes_before_relaxing": "In₃, Sb₄ at 0.9 Å", "on_the_relaxed_bare_face": "each element's outermost atom lies at a depth of 0.0 Å for In and 0.0 Å for Sb", "hse06_gap_eV": 0.06, "r2scan_rvv10_gap_without_spin_orbit_coupling_eV": 0.09, "spin_orbit_coupling_included": true, "bare_ionisation_energy_eV": null, "bare_electron_affinity_eV": null}, "film": {"formula": "PrBr3", "space_group": "P6_3/m", "lattice_lengths_A": [7.934, 7.934, 4.442], "face": "(10-10)", "cells_in_the_ending": 1, "outer_planes_before_relaxing": "Br, PrBr at 1.6 Å, Br at 2.0 Å", "on_the_relaxed_bare_face": "each element's outermost atom lies at a depth of 0.0 Å for Br and 1.8 Å for Pr", "note": "The lattice lengths are the unstrained crystal's, and the bare levels the strained film's.", "hse06_gap_eV": 4.31, "r2scan_rvv10_gap_without_spin_orbit_coupling_eV": 3.87, "spin_orbit_coupling_included": true, "bare_ionisation_energy_eV": 7.69, "bare_electron_affinity_eV": 3.38}, "fit": "2 cells of PrBr₃(10-10) on 4 of InSb(111)A, with [0001] along [10-1], in 73.8 Å² and 96 atoms; the film is strained by +3.9% and +0.8% in the plane and −2.9% along its normal", "values": {"valence_offset_eV": -3.71, "conduction_offset_eV": 0.54, "work_of_separation_J_per_m2": 0.22, "shortest_distance_across_A": 3.03, "interface_dipole_eV": -0.3, "alignment": "straddling (type I), with the lower conduction edge in InSb and the higher valence edge in InSb"}, "standard_errors": {}, "definitions": {"valence_offset_eV": "The film's valence edge less the substrate's.", "conduction_offset_eV": "The film's conduction edge less the substrate's.", "work_of_separation_J_per_m2": "The energy to part the interface into two relaxed slabs, with the film still strained.", "shortest_distance_across_A": "The shortest distance between an atom of the substrate and one of the film.", "interface_dipole_eV": "How far joining raises the film's levels against the substrate's, from where a common vacuum level puts them."}, "search": ["the learned potential PET-MAD, with D3's dispersion, relaxed 32 placings of 2 pairs of endings, and has a work of separation of 0.34 J/m² for this one", "InSb(111)A is made neutral by a partly filled outer plane, and ends, before relaxing and in 4 cells of its face, in In₃, Sb₄ at 0.9 Å", "PrBr₃ ends, before relaxing and in one cell of its face, in Br, PrBr at 1.6 Å, Br at 2.0 Å", "the potential has no spin, and was given La in place of Pr"], "other_endings": null, "bonding": "shortest distance across 3.03 Å (Br–In, the film's atom first); contacts within 1.17 times their covalent radii and 0.7 Å of both atoms' shortest: Br–In 2.7 per nm² at 3.03–3.04 Å", "structure": {"cell_A": [[9.231, 0.0, 0.0], [-4.616, 7.995, 0.0], [0.0, 0.0, 57.6]], "symbols": "In Sb Sb Sb Sb In In In In Sb Sb Sb Sb In In In In Sb Sb Sb Sb In In In In Sb Sb Sb Sb In In In In Sb Sb Sb Sb In In In In Sb Sb Sb Sb In In In Br Br Pr Br Br Pr Br Br Br Br Pr Br Br Pr Br Br Br Br Pr Br Br Pr Br Br Br Br Pr Br Br Pr Br Br Br Br Pr Br Br Pr Br Br Br Br Pr Br Br Pr Br Br", "substrate_atoms": 48, "positions_from_the_learned_potential_A": [[9.19, 0.01, 7.02], [4.62, 7.98, 9.96], [-2.29, 3.99, 9.55], [0.0, 7.96, 9.55], [2.29, 4.0, 9.56], [2.42, 1.38, 10.61], [-0.0, 5.32, 10.6], [6.81, 1.38, 10.61], [4.62, 5.19, 10.61], [2.31, 1.33, 13.47], [0.0, 5.33, 13.47], [6.92, 1.33, 13.47], [4.62, 5.33, 13.47], [4.62, 2.66, 14.41], [2.31, 6.66, 14.41], [0.0, 2.66, 14.41], [-2.31, 6.66, 14.41], [4.62, 2.66, 17.24], [2.31, 6.66, 17.24], [0.0, 2.66, 17.24], [-2.31, 6.66, 17.24], [-2.31, 4.0, 18.18], [-4.62, 7.99, 18.18], [2.31, 4.0, 18.18], [0.0, 7.99, 18.18], [-2.31, 4.0, 21.0], [-4.62, 7.99, 21.0], [2.31, 4.0, 21.0], [0.0, 7.99, 21.0], [-0.0, 5.33, 21.95], [2.31, 1.33, 21.95], [4.62, 5.33, 21.95], [6.92, 1.33, 21.95], [-0.01, 5.34, 24.77], [2.29, 1.35, 24.74], [4.61, 5.36, 24.75], [6.92, 1.35, 24.74], [2.31, 6.69, 25.75], [4.6, 2.68, 25.67], [-2.33, 6.69, 25.75], [-0.01, 2.67, 25.76], [2.61, 6.89, 28.56], [4.59, 2.69, 28.51], [-2.65, 6.89, 28.56], [-0.02, 2.3, 28.57], [-2.14, 4.13, 28.73], [-0.02, 7.83, 28.6], [2.1, 4.13, 28.72], [4.55, 6.13, 50.58], [-0.06, 1.23, 49.13], [2.24, 7.04, 48.82], [2.24, 3.97, 48.55], [4.55, 6.22, 46.89], [4.55, 3.09, 46.64], [6.86, 1.0, 46.4], [2.24, 4.31, 44.94], [-0.05, 1.81, 43.78], [4.54, 5.17, 42.38], [6.86, 3.06, 42.12], [2.25, 7.91, 41.81], [-0.06, 2.2, 40.23], [4.56, 7.05, 39.93], [2.25, 4.95, 39.67], [6.85, 0.31, 38.27], [4.56, 5.81, 37.11], [-0.06, 1.13, 35.65], [2.25, 7.03, 35.47], [2.25, 3.88, 35.18], [4.56, 6.15, 33.53], [4.56, 3.06, 33.32], [6.86, 0.94, 32.87], [2.25, 4.18, 31.6], [-0.06, 6.13, 50.58], [4.55, 1.23, 49.13], [-2.37, 7.04, 48.82], [6.86, 3.97, 48.55], [-0.07, 6.22, 46.89], [-0.06, 3.09, 46.64], [2.24, 1.0, 46.4], [-2.38, 4.31, 44.94], [4.56, 1.81, 43.78], [-0.07, 5.17, 42.38], [2.24, 3.06, 42.12], [-2.37, 7.91, 41.81], [4.55, 2.2, 40.23], [-0.06, 7.05, 39.93], [-2.37, 4.95, 39.67], [2.24, 0.31, 38.27], [-0.05, 5.81, 37.11], [4.56, 1.13, 35.66], [-2.37, 7.03, 35.47], [6.87, 3.88, 35.18], [-0.06, 6.15, 33.54], [-0.06, 3.05, 33.32], [2.26, 0.94, 32.87], [-2.35, 4.18, 31.6]], "relaxed_positions_A": [[9.19, 0.01, 7.02], [4.62, 7.98, 9.96], [-2.29, 3.99, 9.55], [0.0, 7.96, 9.55], [2.29, 4.0, 9.56], [2.42, 1.38, 10.61], [-0.0, 5.32, 10.6], [6.81, 1.38, 10.61], [4.62, 5.19, 10.61], [2.31, 1.33, 13.47], [0.0, 5.33, 13.47], [6.92, 1.33, 13.47], [4.62, 5.33, 13.47], [4.62, 2.66, 14.41], [2.31, 6.66, 14.41], [0.0, 2.66, 14.41], [-2.31, 6.66, 14.41], [4.62, 2.66, 17.24], [2.31, 6.66, 17.24], [0.0, 2.66, 17.24], [-2.31, 6.66, 17.24], [-2.31, 4.0, 18.18], [-4.62, 7.99, 18.18], [2.31, 4.0, 18.18], [0.0, 7.99, 18.18], [-2.31, 4.0, 21.0], [-4.62, 7.99, 21.0], [2.31, 4.0, 21.0], [0.0, 7.99, 21.0], [0.0, 5.33, 21.95], [2.31, 1.33, 21.95], [4.62, 5.33, 21.95], [6.92, 1.33, 21.95], [-0.02, 5.33, 24.8], [2.29, 1.34, 24.75], [4.6, 5.34, 24.77], [6.92, 1.33, 24.76], [2.3, 6.68, 25.76], [4.61, 2.66, 25.69], [-2.34, 6.7, 25.76], [-0.01, 2.64, 25.76], [2.62, 6.85, 28.6], [4.63, 2.63, 28.57], [-2.73, 6.91, 28.6], [-0.0, 2.31, 28.61], [-2.14, 4.15, 28.64], [-0.05, 7.73, 28.65], [2.14, 4.1, 28.64], [4.56, 6.16, 50.54], [-0.06, 1.26, 49.09], [2.25, 7.07, 48.78], [2.25, 4.0, 48.51], [4.56, 6.25, 46.85], [4.56, 3.12, 46.6], [6.87, 1.03, 46.37], [2.24, 4.34, 44.9], [-0.05, 1.84, 43.74], [4.55, 5.2, 42.34], [6.87, 3.09, 42.08], [2.26, 7.95, 41.77], [-0.06, 2.23, 40.2], [4.56, 7.08, 39.9], [2.26, 4.98, 39.64], [6.86, 0.34, 38.23], [4.57, 5.84, 37.07], [-0.06, 1.15, 35.64], [2.25, 7.05, 35.39], [2.25, 3.91, 35.22], [4.56, 6.18, 33.52], [4.57, 3.09, 33.31], [6.86, 0.94, 32.89], [2.26, 4.16, 31.67], [-0.06, 6.16, 50.54], [4.56, 1.26, 49.09], [-2.37, 7.07, 48.78], [6.87, 4.0, 48.51], [-0.06, 6.25, 46.85], [-0.06, 3.12, 46.6], [2.25, 1.03, 46.37], [-2.37, 4.34, 44.9], [4.57, 1.84, 43.74], [-0.07, 5.2, 42.34], [2.25, 3.09, 42.08], [-2.36, 7.95, 41.77], [4.56, 2.23, 40.2], [-0.05, 7.08, 39.9], [-2.36, 4.98, 39.64], [2.24, 0.34, 38.23], [-0.05, 5.84, 37.07], [4.56, 1.15, 35.65], [-2.36, 7.05, 35.39], [6.87, 3.91, 35.22], [-0.05, 6.17, 33.52], [-0.05, 3.07, 33.3], [2.26, 0.94, 32.89], [-2.35, 4.16, 31.67]], "largest_force_eV_per_A": 0.04}, "notes_on_the_results": {"warnings": ["The slab of InSb carries a field, by which its levels are put 0.30 eV lower at the interface than in its middle. The values are less sure for that.", "Alone, the slab of InSb has states deep in its gap, as a face that isn't fully reconstructed does. Its bare levels, the dipole and the work may therefore be far from a real surface's, and so may the line-up where the crystals hardly bond.", "Spin–orbit coupling may close or invert InSb's gap, so its edges may be out by a few tenths of an eV.", "The joined cell has next to no gap in r²SCAN, so the offsets depend on how the states there are filled.", "The comparison with measurements ranked the pairs of endings by their works of separation less the learned potential's costs of cutting their faces, and wasn't repeated with this ranking.", "The comparison with measurements had no search of the whole zone, and took every spin–orbit shift from r²SCAN, so it doesn't test how the edges of InSb are found here."], "why_null": "Values of other_endings, bare_ionisation_energy_eV and bare_electron_affinity_eV that aren't known to be sound are left out."}, "run_times": ["structure search with the learned potential PET-MAD and D3 (96 atoms): 148 s on 16 vCPUs (Intel Xeon).", "r²SCAN+rVV10 potentials and edges of a bulk crystal in our DFT code, 2 runs (2 to 8 atoms): 5 to 11 s each on 16 vCPUs (AMD EPYC, Intel Xeon).", "HSE06 band edges of a bulk crystal in our DFT code (2 atoms): 6 s on 16 vCPUs (AMD EPYC).", "HSE06 band edges of a bulk crystal in our DFT code (8 atoms): 16 s on 16 vCPUs (AMD EPYC).", "r²SCAN+rVV10 relaxation of a slab in our DFT code, 5 runs (48 to 96 atoms): 25 to 306 s each on 16 vCPUs (AMD EPYC, Intel Xeon).", "r²SCAN+rVV10 single point of a slab in our DFT code, 5 runs (48 to 96 atoms): 61 to 437 s each on 16 vCPUs (Intel Xeon).", "r²SCAN+rVV10 single points of two or three slabs that differ in their far faces, for the ranking, in our DFT code (48 to 56 atoms): 292 s on 16 vCPUs (Intel Xeon).", "HSE06 band edges of InSb, at listed points and over the zone, in our DFT code (2 atoms): 8 s on 16 vCPUs (AMD EPYC).", "HSE06 band edges of InSb over the zone, without and with spin–orbit coupling, each started from r²SCAN, in our DFT code (2 atoms): 74 s on 16 vCPUs (Intel Xeon).", "HSE06 band edges of PrBr₃, at listed points and over the zone, in our DFT code (8 atoms): 13 s on 16 vCPUs (AMD EPYC)."]}